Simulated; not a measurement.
{"title": "A surface atom hands back one end group and leaves with two (the surface: 4H-SiC(0001), with one F on each top Si atom; the site: 1; the atom's end groups: F₃; the atom's bonds to the solid: 1; the earlier steps: 2 × F₂; the group that moves: F)", "sort": "a surface atom hands back one end group and leaves with two", "series": [{"series": "A surface atom hands back one end group and leaves with two (the atom's end groups: F₃; the atom's bonds to the solid: 1; the earlier steps: 2 × F₂; the group that moves: F)", "what_changes": "the surface and its site", "here": "4H-SiC(0001), with one F on each top Si atom; site 1; (*C)SiF₃"}], "method": "The structures were to be converged with r²SCAN+rVV10 on a slab, in VASP 6.6.1, after any search for them with a learned potential.", "no_result": "The step wasn't searched, since the product of the earlier step (*C)₃SiF + F₂(g) → (*C)₂SiF₂ + *CF rearranged as it relaxed. ", "run_times": ["r²SCAN+rVV10 relaxation in VASP, with the learned potential PET-MAD choosing the steps, 2 runs (120 atoms): 373 to 444 s each on 16 vCPUs (AMD EPYC).", "r²SCAN+rVV10 single point in VASP, after a rough start in RPBE, 4 runs (120 to 122 atoms): 179 to 358 s each on 32 vCPUs (AMD EPYC).", "search for the lowest product with the learned potential PET-MAD and D3(BJ), 2 runs (122 atoms): 381 to 435 s each on 16 vCPUs (AMD EPYC).", "r²SCAN+rVV10 relaxation of a molecule in VASP, with the learned potential PET-MAD choosing the steps (2 atoms): 123 s on 8 vCPUs (AMD EPYC).", "r²SCAN+rVV10 single point of a molecule in VASP, after a rough start in RPBE (2 atoms): 95 s on 8 vCPUs (AMD EPYC).", "r²SCAN+rVV10 relaxation in VASP, with the learned potential PET-MAD choosing the steps, 2 runs (122 atoms): 221 to 308 s each on 32 vCPUs (AMD EPYC, Intel Xeon)."]}